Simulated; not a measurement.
{"material": "P-3m1 SrMg₂As₂(10-11) on P6₃mc CdS(10-10)", "family": "junctions of semiconductors and insulators", "design": {"substrate": "CdS", "film": "SrMg2As2", "fit": 1}, "method": "One abrupt interface between two stoichiometric slabs in vacuum, at 0 K, with the film strained to the substrate. Indices are on the axes of each space group's standard setting. Each crystal was relaxed beforehand in r²SCAN+rVV10 in VASP. The learned potential PET-MAD ranked its faces and endings, and with D3 chose the arrangement, and but for magnetic metals and some other magnets set the film's thinning and inner displacements and each slab's far face, which DFT holds as they are. r²SCAN+rVV10 in our DFT code (PAW, 480 eV, dipole correction) relaxed up to 6 Å on each side of the interface, and the same atoms of each slab alone, for up to three pairs of endings. The values are those of the pair with the highest work of separation less the cost of its two cuts, which is the potential's less what the bare slabs gain in DFT. Band edges are those of the unstrained bulk crystals in HSE06, plus any spin–orbit shift from r²SCAN in VASP, lined up by the atoms' potentials in each slab's middle, and followed to the interface along any field there.", "check_against_measurements": {"summary": "The valence offsets were compared with published measurements on 103 pairs, whatever face was measured, and the conduction offsets on 40, many of them derived from measured gaps. They were 0.91 and 0.93 eV off (root mean square). Half of the valence offsets were within 0.38 eV, but 19 missed by over 1 eV, and the worst by 3.9 eV. Sorted afterwards, those with a face that is said to be made neutral by a partly filled plane, or with a warning of a field, did no better than predicting no change, and those with a gap of over 6 eV were about 1.2 eV off. The work and the dipole are unchecked. About a fifth of the library was added after this comparison: most of its magnets, ordered alloys and semimetals, every crystal of over 24 atoms, and those with Pr, Nd or a noble gas.", "properties": {"valence offset": {"bar": "missed, with a mean error in a change of 0.92 eV, against a bar of 0.35 and 1.76 for predicting no change", "least_change_taken_as_resolved": "0.95 eV"}, "conduction offset": {"bar": "missed, with a mean error in a change of 0.70 eV, against a bar of 0.35 and 1.42 for predicting no change", "least_change_taken_as_resolved": "0.95 eV"}}}, "warnings": ["Nothing tests how far the two crystals would react in time, or whether this interface could be grown. Other faces, endings or oxygen contents can give very different values."], "substrate": {"formula": "CdS", "space_group": "P6_3mc", "lattice_lengths_A": [4.149, 4.149, 6.761], "face": "(10-10)", "cells_in_the_ending": 1, "outer_planes_before_relaxing": "CdS, CdS at 1.2 Å", "on_the_relaxed_bare_face": "each element's outermost atom lies at a depth of 0.0 Å for S and 0.8 Å for Cd", "hse06_gap_eV": 2.19, "r2scan_rvv10_gap_without_spin_orbit_coupling_eV": 1.59, "spin_orbit_coupling_included": true, "bare_ionisation_energy_eV": 6.74, "bare_electron_affinity_eV": 4.55}, "film": {"formula": "SrMg2As2", "space_group": "P-3m1", "lattice_lengths_A": [4.402, 4.402, 7.389], "face": "(10-11)", "cells_in_the_ending": 1, "outer_planes_before_relaxing": "Mg, SrAs at 0.9 Å, As at 1.2 Å, Mg at 2.0 Å", "on_the_relaxed_bare_face": "each element's outermost atom lies at a depth of 0.0 Å for Mg, 0.4 Å for As and 0.6 Å for Sr", "note": "The lattice lengths are the unstrained crystal's, and the bare levels the strained film's.", "hse06_gap_eV": 1.86, "r2scan_rvv10_gap_without_spin_orbit_coupling_eV": 1.7, "spin_orbit_coupling_included": true, "bare_ionisation_energy_eV": 4.11, "bare_electron_affinity_eV": 2.25}, "fit": "3 cells of SrMg₂As₂(10-11) on 4 of CdS(10-10), with [01-1-1] along [2-42-3], in 112.2 Å² and 186 atoms; the film is strained by +2.4% and −0.2% in the plane and −0.3% along its normal", "values": {"valence_offset_eV": 1.0, "conduction_offset_eV": 0.67, "work_of_separation_J_per_m2": 0.71, "shortest_distance_across_A": 2.47, "interface_dipole_eV": -1.63, "alignment": "staggered (type II), with the lower conduction edge in CdS and the higher valence edge in SrMg₂As₂"}, "standard_errors": {}, "definitions": {"valence_offset_eV": "The film's valence edge less the substrate's.", "conduction_offset_eV": "The film's conduction edge less the substrate's.", "work_of_separation_J_per_m2": "The energy to part the interface into two relaxed slabs, with the film still strained.", "shortest_distance_across_A": "The shortest distance between an atom of the substrate and one of the film.", "interface_dipole_eV": "How far joining raises the film's levels against the substrate's, from where a common vacuum level puts them."}, "search": ["the learned potential PET-MAD, with D3's dispersion, relaxed 32 placings, and has a work of separation of 0.75 J/m² for this one", "CdS ends, before relaxing and in one cell of its face, in CdS, CdS at 1.2 Å", "SrMg₂As₂ ends, before relaxing and in one cell of its face, in Mg, SrAs at 0.9 Å, As at 1.2 Å, Mg at 2.0 Å"], "other_endings": [], "bonding": "shortest distance across 2.47 Å (Mg–S, the film's atom first); contacts within 1.17 times their covalent radii and 0.7 Å of both atoms' shortest: Mg–S 2.7 per nm² at 2.47–2.79 Å, As–Cd 3.6 per nm² at 2.72–2.76 Å, Sr–S 1.8 per nm² at 2.98–2.99 Å, Mg–Cd 1.8 per nm² at 3.00–3.12 Å", "structure": {"cell_A": [[8.298, 6.761, 0.0], [-8.298, 6.761, 0.0], [0.0, 0.0, 53.76]], "symbols": "Cd S Cd S Cd S Cd S Cd S Cd S Cd S Cd S Cd S Cd S Cd S Cd S Cd S Cd S Cd S Cd S Cd S Cd S Cd S Cd S Cd S Cd S Cd S Cd S Cd S Cd S Cd S Cd S Cd S Cd S Cd S Cd S Cd S Cd S Cd S Cd S Cd S Cd S Cd S Cd S Cd S Cd S Cd S Cd S Cd S Cd S Cd S Cd S Mg As Sr As Mg Mg As Sr As Mg Mg As Sr As Mg Mg As Sr As Mg Mg As Sr As Mg Mg As Sr As Mg Mg As Sr As Mg Mg As Sr As Mg Mg As Sr As Mg Mg As Sr As Mg Mg As Sr As Mg Mg As Sr As Mg Mg As Sr As Mg Mg As Sr As Mg Mg As Sr As Mg Mg As Sr As Mg Mg As Sr As Mg Mg As Sr As Mg", "substrate_atoms": 96, "positions_from_the_learned_potential_A": [[-2.07, 6.3, 7.91], [-2.07, 10.78, 7.16], [-4.15, 10.13, 8.4], [-4.15, 7.54, 8.55], [0.0, 6.71, 10.96], [0.0, 10.94, 10.86], [-2.07, 10.14, 12.09], [-2.07, 7.6, 12.09], [-2.07, 6.76, 14.48], [-2.07, 10.98, 14.48], [4.15, 3.38, 15.68], [-4.15, 7.6, 15.68], [-0.0, 6.76, 18.08], [-0.0, 10.98, 18.08], [-2.07, 10.14, 19.28], [-2.07, 7.6, 19.28], [-2.07, 6.76, 21.67], [-2.07, 10.98, 21.67], [-4.15, 9.97, 22.76], [-4.16, 7.46, 22.91], [-0.5, 6.86, 25.13], [0.47, 10.96, 25.5], [-1.83, 10.52, 26.59], [-2.29, 7.97, 26.39], [-6.22, 6.3, 7.91], [2.07, 4.02, 7.16], [0.0, 3.36, 8.4], [0.0, 0.77, 8.55], [-4.15, 6.71, 10.96], [4.15, 4.18, 10.86], [2.07, 3.38, 12.09], [-6.22, 7.6, 12.09], [-6.22, 6.76, 14.48], [2.07, 4.22, 14.48], [0.0, 3.38, 15.68], [0.0, 0.84, 15.68], [-4.15, 6.76, 18.08], [4.15, 4.22, 18.08], [2.07, 3.38, 19.28], [-6.22, 7.6, 19.28], [-6.22, 6.76, 21.67], [2.07, 4.22, 21.67], [-0.0, 3.38, 22.88], [-0.02, 0.83, 22.8], [-4.34, 6.87, 25.42], [4.44, 4.19, 25.08], [2.19, 4.1, 26.18], [-6.4, 8.23, 25.93], [2.08, 6.3, 7.91], [2.07, 10.78, 7.16], [0.0, 10.13, 8.4], [0.0, 7.54, 8.55], [4.15, 6.71, 10.96], [-4.15, 4.18, 10.86], [2.07, 10.14, 12.09], [2.07, 7.6, 12.09], [2.07, 6.76, 14.48], [2.07, 10.98, 14.48], [0.0, 10.14, 15.68], [0.0, 7.6, 15.68], [4.15, 6.76, 18.08], [-4.15, 4.22, 18.08], [2.07, 10.14, 19.28], [2.07, 7.6, 19.28], [2.07, 6.76, 21.67], [2.07, 10.98, 21.67], [0.01, 10.22, 22.92], [-0.03, 7.68, 22.8], [4.27, 6.64, 24.73], [-3.86, 4.23, 25.56], [2.6, 9.45, 26.28], [1.97, 7.07, 25.91], [6.23, 6.3, 7.91], [-2.07, 4.02, 7.16], [4.15, 10.13, 8.4], [4.15, 7.54, 8.55], [0.0, 13.47, 10.96], [0.0, 4.18, 10.86], [-2.07, 3.38, 12.09], [6.22, 7.6, 12.09], [6.22, 6.76, 14.48], [-2.07, 4.22, 14.48], [-4.15, 3.38, 15.68], [4.15, 7.6, 15.68], [-0.0, 0.0, 18.08], [-0.0, 4.22, 18.08], [-2.07, 3.38, 19.28], [6.22, 7.6, 19.28], [6.22, 6.76, 21.67], [-2.07, 4.22, 21.67], [-4.13, 3.64, 23.02], [4.14, 7.85, 22.62], [-8.25, 6.72, 25.16], [-0.16, 4.32, 25.24], [-1.64, 2.86, 26.64], [6.13, 7.19, 26.29], [0.49, 4.38, 46.6], [-0.79, 2.13, 46.24], [-3.13, 4.38, 45.97], [2.93, 4.38, 45.73], [1.7, 2.12, 44.92], [-1.22, 2.13, 43.59], [-2.52, 4.38, 42.86], [3.47, 4.37, 42.58], [1.17, 2.13, 42.32], [-0.11, 4.38, 41.61], [-2.98, 4.37, 40.21], [4.03, 4.36, 39.46], [1.73, 2.12, 39.22], [-0.56, 4.38, 38.98], [-1.86, 2.13, 38.24], [3.57, 4.37, 36.83], [2.28, 2.11, 36.08], [-0.01, 4.37, 35.84], [-2.31, 2.13, 35.6], [-3.6, 8.89, 34.86], [1.83, 2.11, 33.45], [0.58, 4.35, 32.76], [-1.76, 2.15, 32.46], [-4.05, 8.86, 32.22], [2.99, 4.35, 31.5], [0.11, 4.4, 30.14], [-1.19, 2.24, 29.3], [-3.48, 8.65, 29.01], [2.52, 4.33, 28.87], [1.31, 1.95, 28.27], [0.49, 8.89, 46.6], [-0.79, 6.63, 46.24], [-3.13, 8.89, 45.97], [2.93, 8.88, 45.73], [1.7, 6.63, 44.92], [-1.22, 6.63, 43.59], [-2.52, 8.88, 42.86], [3.47, 8.88, 42.58], [1.17, 6.63, 42.32], [-0.11, 8.89, 41.61], [-2.98, 8.88, 40.21], [4.03, 8.87, 39.46], [1.73, 6.63, 39.22], [-0.56, 8.89, 38.98], [-1.86, 6.64, 38.24], [3.57, 8.88, 36.83], [2.28, 6.62, 36.08], [-0.01, 8.88, 35.84], [-2.31, 6.64, 35.6], [4.7, 6.64, 34.86], [1.83, 6.62, 33.45], [0.54, 8.9, 32.74], [-1.72, 6.61, 32.49], [4.25, 6.64, 32.17], [2.97, 8.92, 31.54], [0.02, 8.86, 30.13], [-1.12, 6.57, 29.47], [4.8, 6.67, 28.89], [2.46, 9.0, 28.96], [1.23, 6.67, 28.25], [-7.81, 6.63, 46.6], [-0.79, 11.14, 46.24], [5.17, 6.63, 45.97], [-5.36, 6.63, 45.73], [1.7, 11.14, 44.92], [-1.22, 11.14, 43.59], [5.78, 6.63, 42.86], [-4.83, 6.63, 42.58], [1.17, 11.14, 42.32], [-0.11, 13.4, 41.61], [5.32, 6.62, 40.21], [-4.27, 6.62, 39.46], [1.73, 11.13, 39.22], [7.73, 6.64, 38.98], [-1.86, 11.14, 38.24], [-4.72, 6.62, 36.83], [2.28, 11.12, 36.08], [-0.01, 13.39, 35.84], [-2.31, 11.15, 35.6], [-3.6, 4.38, 34.86], [1.83, 11.13, 33.45], [-7.82, 6.62, 32.73], [-1.79, 11.12, 32.46], [-4.04, 4.38, 32.26], [-5.37, 6.6, 31.57], [0.02, 13.37, 30.11], [-1.32, 11.09, 29.25], [-3.53, 4.5, 29.1], [-5.85, 6.51, 29.03], [1.08, 11.21, 28.17]], "relaxed_positions_A": [[-2.07, 6.3, 7.91], [-2.07, 10.78, 7.16], [-4.15, 10.13, 8.4], [-4.15, 7.54, 8.55], [0.0, 6.71, 10.96], [0.0, 10.94, 10.86], [-2.07, 10.14, 12.09], [-2.07, 7.6, 12.09], [-2.07, 6.76, 14.48], [-2.07, 10.98, 14.48], [4.15, 3.38, 15.68], [-4.15, 7.6, 15.68], [0.0, 6.76, 18.08], [0.0, 10.98, 18.08], [-2.07, 10.14, 19.28], [-2.07, 7.6, 19.28], [-2.07, 6.76, 21.67], [-2.07, 10.98, 21.67], [-4.15, 9.96, 22.78], [-4.16, 7.45, 22.91], [-0.5, 6.85, 25.12], [0.47, 10.97, 25.48], [-1.82, 10.53, 26.61], [-2.29, 7.98, 26.38], [-6.22, 6.3, 7.91], [2.07, 4.02, 7.16], [0.0, 3.36, 8.4], [0.0, 0.77, 8.55], [-4.15, 6.71, 10.96], [4.15, 4.18, 10.86], [2.07, 3.38, 12.09], [-6.22, 7.6, 12.09], [-6.22, 6.76, 14.48], [2.07, 4.22, 14.48], [0.0, 3.38, 15.68], [0.0, 0.84, 15.68], [-4.15, 6.76, 18.08], [4.15, 4.22, 18.08], [2.07, 3.38, 19.28], [-6.22, 7.6, 19.28], [-6.22, 6.76, 21.67], [2.07, 4.22, 21.67], [-0.0, 3.37, 22.89], [-0.02, 0.83, 22.79], [-4.34, 6.87, 25.45], [4.45, 4.2, 25.07], [2.2, 4.1, 26.17], [-6.41, 8.24, 25.91], [2.08, 6.3, 7.91], [2.07, 10.78, 7.16], [0.0, 10.13, 8.4], [0.0, 7.54, 8.55], [4.15, 6.71, 10.96], [-4.15, 4.18, 10.86], [2.07, 10.14, 12.09], [2.07, 7.6, 12.09], [2.07, 6.76, 14.48], [2.07, 10.98, 14.48], [0.0, 10.14, 15.68], [0.0, 7.6, 15.68], [4.15, 6.76, 18.08], [-4.15, 4.22, 18.08], [2.07, 10.14, 19.28], [2.07, 7.6, 19.28], [2.07, 6.76, 21.67], [2.07, 10.98, 21.67], [0.01, 10.21, 22.94], [-0.03, 7.69, 22.78], [4.25, 6.65, 24.74], [-3.86, 4.23, 25.57], [2.58, 9.46, 26.28], [1.95, 7.07, 25.89], [6.23, 6.3, 7.91], [-2.07, 4.02, 7.16], [4.15, 10.13, 8.4], [4.15, 7.54, 8.55], [0.0, 13.47, 10.96], [0.0, 4.18, 10.86], [-2.07, 3.38, 12.09], [6.22, 7.6, 12.09], [6.22, 6.76, 14.48], [-2.07, 4.22, 14.48], [-4.15, 3.38, 15.68], [4.15, 7.6, 15.68], [0.0, 0.0, 18.08], [0.0, 4.22, 18.08], [-2.07, 3.38, 19.28], [6.22, 7.6, 19.28], [6.22, 6.76, 21.67], [-2.07, 4.22, 21.67], [-4.12, 3.64, 23.04], [4.14, 7.85, 22.61], [-8.25, 6.72, 25.17], [-0.17, 4.32, 25.23], [-1.66, 2.87, 26.65], [6.12, 7.2, 26.28], [0.49, 4.38, 46.62], [-0.79, 2.13, 46.26], [-3.13, 4.38, 45.99], [2.93, 4.38, 45.75], [1.7, 2.13, 44.93], [-1.22, 2.13, 43.61], [-2.52, 4.38, 42.88], [3.47, 4.37, 42.6], [1.17, 2.13, 42.33], [-0.11, 4.38, 41.63], [-2.98, 4.37, 40.23], [4.03, 4.36, 39.48], [1.73, 2.12, 39.24], [-0.57, 4.39, 39.0], [-1.86, 2.13, 38.25], [3.57, 4.37, 36.85], [2.28, 2.11, 36.1], [-0.01, 4.37, 35.86], [-2.31, 2.13, 35.62], [-3.6, 8.89, 34.88], [1.83, 2.12, 33.47], [0.59, 4.35, 32.76], [-1.76, 2.15, 32.48], [-4.05, 8.86, 32.23], [2.99, 4.35, 31.51], [0.12, 4.4, 30.15], [-1.18, 2.24, 29.29], [-3.47, 8.66, 29.04], [2.52, 4.33, 28.86], [1.3, 1.96, 28.26], [0.49, 8.89, 46.62], [-0.79, 6.63, 46.26], [-3.13, 8.89, 45.99], [2.93, 8.88, 45.75], [1.7, 6.63, 44.93], [-1.22, 6.63, 43.61], [-2.52, 8.88, 42.88], [3.47, 8.88, 42.6], [1.17, 6.63, 42.33], [-0.11, 8.89, 41.63], [-2.98, 8.88, 40.23], [4.03, 8.87, 39.48], [1.73, 6.63, 39.24], [-0.57, 8.89, 39.0], [-1.86, 6.64, 38.25], [3.57, 8.88, 36.85], [2.28, 6.62, 36.1], [-0.01, 8.88, 35.86], [-2.31, 6.64, 35.62], [4.69, 6.64, 34.88], [1.83, 6.62, 33.47], [0.55, 8.9, 32.74], [-1.73, 6.62, 32.5], [4.25, 6.64, 32.18], [2.97, 8.92, 31.56], [0.03, 8.86, 30.13], [-1.11, 6.58, 29.46], [4.81, 6.67, 28.91], [2.47, 9.0, 28.96], [1.23, 6.67, 28.24], [-7.81, 6.63, 46.62], [-0.79, 11.14, 46.26], [5.17, 6.63, 45.99], [-5.37, 6.63, 45.75], [1.7, 11.14, 44.93], [-1.22, 11.14, 43.61], [5.77, 6.63, 42.88], [-4.83, 6.63, 42.6], [1.17, 11.14, 42.33], [-0.11, 13.4, 41.63], [5.32, 6.62, 40.23], [-4.27, 6.62, 39.48], [1.73, 11.13, 39.24], [7.73, 6.64, 39.0], [-1.86, 11.14, 38.25], [-4.73, 6.62, 36.85], [2.28, 11.13, 36.1], [-0.01, 13.39, 35.86], [-2.31, 11.15, 35.62], [-3.6, 4.38, 34.88], [1.83, 11.13, 33.47], [-7.82, 6.62, 32.74], [-1.79, 11.12, 32.48], [-4.04, 4.38, 32.27], [-5.37, 6.6, 31.58], [0.03, 13.38, 30.11], [-1.31, 11.09, 29.25], [-3.52, 4.49, 29.13], [-5.84, 6.52, 29.02], [1.09, 11.22, 28.19]], "largest_force_eV_per_A": 0.032}, "run_times": ["structure search with the learned potential PET-MAD and D3 (186 atoms): 285 s on 16 vCPUs (AMD EPYC).", "r²SCAN+rVV10 potentials and edges of a bulk crystal in our DFT code, 2 runs (4 to 5 atoms): 5 s each on 16 vCPUs (AMD EPYC, Intel Xeon).", "HSE06 band edges of a bulk crystal in our DFT code, 2 runs (4 to 5 atoms): 12 to 23 s each on 16 vCPUs (AMD EPYC, Intel Xeon).", "r²SCAN+rVV10 relaxation of a slab in our DFT code, 3 runs (90 to 186 atoms): 38 to 290 s each on 16 vCPUs (AMD EPYC).", "r²SCAN+rVV10 single point of a slab in our DFT code, 3 runs (90 to 186 atoms): 60 to 263 s each on 16 vCPUs (AMD EPYC, Intel Xeon)."]}